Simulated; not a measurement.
{"formula": "CaFe3N3", "space_group": "P2_1/m", "property": "orbital make-up of the electronic states", "method": {"name": "r²SCAN, with Löwdin's projections of the states", "program": "our DFT code", "known_error": "In our tests on 61 crystals, our DFT code and VASP agreed within 0.05 eV on a centre and 1 point on a share nine times in ten, but another choice of orbitals often changes a share by 10 to 60% of itself, and typically moves a centre by 0.1 eV, or by 0.3 for an early metal's d and 0.7 for a metal's p."}, "notes": ["Our DFT code projects the states on free atoms' orbitals, made orthogonal by Löwdin's method, and our own script averages over energy, so counts and shares are approximate.", "A shell's centre is the mean energy of the middle 80% of its filled states, over all its element's atoms, and its marks are the means around their 10% and 90% points. Its count includes its share of the bonds, so a formally empty shell has one too.", "What a shell has below the lowest energy that is counted, as in the 2s bands of N, O and F, is left out, so its count can be short.", "Energies are from the valence-band top, and states are counted down to −12 eV. A shell may have gaps between its marks, so its centre is a mean and needn't be a level. Weight in a distant band can pull a mark far out, and the centre too.", "The shares of the highest filled and the lowest empty state are means over any states that are degenerate with them. Those within 0.3 eV can differ, since a flatter band nearby can outweigh that state.", "The rest of the states lies in shells that aren't named, such as most elements' outer s, or in no orbital, as between the atoms. Most metals' empty p shells aren't projected on, so their neighbours' counts and shares take in part of that weight.", "The empty d shell of Ca is projected on for the shares, and not for the counts.", "The d shell of Ca is wide enough to take in part of the neighbours' states, so its weight in the filled states can be too high.", "The remaining notes are on the crystal's structure and ground state.", "r²SCAN can choose the wrong magnetic order, or give one to a crystal that really has none."], "caution": "The crystal's structure or ground state is in some doubt; see the notes after the results.", "values": {"filled_shells": {"Fe 3d": {"electrons_per_atom": 6.3, "centre_eV": -3.58, "lower_mark_eV": -6.0, "upper_mark_eV": -1.0}, "N 2p": {"electrons_per_atom": 4.4, "centre_eV": -4.36, "lower_mark_eV": -6.4, "upper_mark_eV": -1.4}}, "shares_within_0.3_eV_of_the_valence_band_top_percent": {"Fe 3d": 64, "N 2p": 28, "Ca 3d": 3, "the rest": 5}, "shares_within_0.3_eV_of_the_conduction_band_bottom_percent": {"Fe 3d": 80, "N 2p": 13, "Ca 3d": 3, "the rest": 5}, "shares_of_the_highest_filled_state_percent": {"Fe 3d": 63, "N 2p": 31, "Ca 3d": 2, "the rest": 3}, "shares_of_the_lowest_empty_state_percent": {"Fe 3d": 79, "N 2p": 12, "Ca 3d": 3, "the rest": 6}}, "structure": {"cell": {"a": 7.7, "b": 3.057, "c": 7.762, "beta": 116.61}, "sites": [["Ca", "2e", 0.1634, 0.25, 0.244], ["Fe", "2e", 0.1276, 0.25, 0.6421], ["Fe", "2e", 0.575, 0.25, 0.2892], ["Fe", "2e", 0.7012, 0.25, 0.0325], ["N", "2e", 0.1307, 0.25, 0.8948], ["N", "2e", 0.5824, 0.25, 0.7557], ["N", "2e", 0.8326, 0.25, 0.4967]], "relaxed_in": "r²SCAN", "starting_structure": "a guess, made by putting other elements into another crystal's structure, and relaxing or resizing it with learned potentials"}, "ground_state": {"method": "r²SCAN", "program": "our DFT code", "energy_above_hull_meV_per_atom": 0, "magnetic_order": "antiferromagnetic"}, "notes_on_the_results": {"notes": ["The remaining notes are on the crystal's structure and ground state.", "In its magnetic order, a distortion strains the crystal by up to 0.5% and shifts atoms by up to 0.04 Å, which is averaged out in the structure that is given.", "Calculated moments can open a gap as narrow as this crystal's in one that is really a metal, as r²SCAN's do in TaSe₂, though a real gap may also be wider."]}, "run_times": {"this_property": ["Our DFT code, r²SCAN single point with density of states, 2 runs (28 atoms, 150 k-points, 720-point k-mesh for the density of states, spin-polarised): 6.4 to 7.4 min each on 16 vCPUs (AMD EPYC).", "Of these, the runs added for the analysis of the shells (methods run: r²SCAN) used 2.0 vCPU-hours.", "Of these, the runs added for the analysis of the band edges (methods run: r²SCAN) used 1.7 vCPU-hours.", "A calculation may also rest on runs that weren't added for it."]}}